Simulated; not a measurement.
{"property": "how strain changes a point defect's energies", "host": "β-Si3N4", "formula": "Si3N4", "defect": "B on a site of Si paired with Hf on a site of Si", "symbol": "B_Si–Hf_Si", "method": "Plane-wave PAW DFT, in a supercell of 168 sites with one k-point away from Γ, Gaussian smearing of 0.01 eV and no symmetry, at 0 K and without vibrations, dispersion or spin–orbit coupling. Each charge starts from its own lowest site, structure and spin, which a search of many sites, rebonded shapes and random moves had found in r²SCAN and HSE06, without strain and with an older build. HSE06 relaxed the atoms to 0.005 eV/Å without strain, and to 0.01 at each strain of the series. DD-r²SCAN and r²SCAN each moved the atoms again, without strain. Each method has its own lattice and elastic constants, and its cutoff's middle is 510 eV in HSE06, 570 eV in DD-r²SCAN and 570 eV in r²SCAN. DD-r²SCAN is a dielectric-dependent global hybrid on r²SCAN, whose 24.8% of exact exchange is the inverse of r²SCAN's optical permittivity. Each relaxed cell was searched for lower electronic states, with an open shell's net spin held. A strained one starts from the unstrained structure and magnetic order, so another form may come lower under strain. Dipoles come from the stress less the perfect supercell's, averaged over the defect's own symmetry. Charged formation energies have Kumagai and Oba's correction, with r²SCAN's static permittivity and its slope in the strain. Their dipoles take the band edge's own slope, in place of the program's estimated offset.", "known_error": "Against measurements, and as a share of their mean size, HSE06 missed the volumes of 12 dopants in Si, Ge, GaAs and diamond by 20% on average, the pressure shifts of 16 levels in Si, Ge, GaAs and InP by 19%, and the traceless dipoles of 6 defects in Si and diamond by 26%, with every clear sign right. Most of those levels' shifts are largely the band's own. No other host was checked, and so no oxide or nitride.", "definitions": "Strain and stress are positive in tension. The conventional cell's a lies along x and its b in the plane of x and y, and tensors are listed as xx, yy, zz, yz, xz and xy. The elastic dipole is minus the formation energy's slope in the strain, with the atoms' chemical potentials fixed. The relaxation volume is that energy's slope in the pressure, where 1 Å³ is 6.24 meV/GPa. It's the crystal's change of volume at a fixed number of sites. An atom's listed neighbours are only its nearest, and may leave out bonds that are over about a tenth longer. A charged defect's values depend on where its electrons go, and have the Fermi level tied to the valence band's top unless they name the conduction band. Where a strain splits either edge, dipoles and slopes take its mean, while the series takes the highest valence state and the lowest conduction one. Under biaxial strain the crystal is a film on the named plane with a free face, and under uniaxial stress a bar along the named direction with free sides, both by linear elasticity. Slopes are for the printed orientation under each equivalent plane or direction. The series takes at each sign the one that lowers the energy most, as if the defect could turn. Each charge is oriented and turned by itself, so the difference of two charges' printed slopes needn't be a level's. The values hold only for the printed form and its copies under the host's symmetry. Any form on an unlike site or along an unlike bond wasn't strained, though it can lie close in energy and have slopes of the other sign.", "notes": ["By the search it can also take the charge -3 and -2, at which it wasn't strained.", "All the methods share a supercell and k-point that needn't have the host's symmetry. Where an unpaired electron has nearly equal orbitals to choose from, that can pick one or turn the dipole.", "At a biaxial strain of +2% in HSE06, the charge -1 may have changed its form, as an atom moved 0.49 Å and its energy is 79 meV lower than the stresses account for."], "host_crystal": {"space_group": "P6_3/m", "a_b_c_Å": {"HSE06": [7.598, 7.598, 2.903], "DD-r²SCAN": [7.566, 7.566, 2.892], "r²SCAN": [7.605, 7.605, 2.906]}, "volume_per_atom_Å3": {"HSE06": 10.36, "DD-r²SCAN": 10.24, "r²SCAN": 10.4}, "bulk_modulus_GPa": {"HSE06": 257, "DD-r²SCAN": 269, "r²SCAN": 254}, "elastic_constants_in_HSE06_GPa": {"C11": 439, "C12": 199, "C13": 116, "C33": 571, "C44": 109, "C66": 120}, "band_gap_eV": {"HSE06": 5.78, "DD-r²SCAN": 7.01, "r²SCAN": 4.99}, "gap_under_pressure_meV_per_GPa": {"HSE06": 13.8, "DD-r²SCAN": 14.1, "r²SCAN": 14.4}, "dipole_to_add_per_unit_charge_for_the_conduction_band_in_HSE06_eV": [-4.3, -4.3, 21.1, 0.0, 0.0, 0.0]}, "states": [{"charge": 0, "net_spin_μB": 1, "structure_in_HSE06": {"point_group_within_0.04_Å": "m", "in_words": "One Hf has 4 N at 1.98 to 2.04 Å and 1 N at 2.62 Å, and lies 0.27 Å from a site of Si, which in the perfect crystal has 4 neighbours at a mean 1.73 Å. One B has 4 N at 1.56 to 1.69 Å, and lies 0.15 Å from a site of Si, which in the perfect crystal has 4 neighbours at a mean 1.73 Å. The host's other largest moves are N by 0.44 Å. The largest moments, in μB, are 0.60 on N.", "nearest_atoms_Å": ["Hf 0.49 -1.37 0.00", "B -0.49 1.37 0.00", "N -0.54 2.16 -1.35", "N -0.54 2.16 1.35", "N 0.91 0.63 0.00", "N -1.64 0.14 0.00", "N -0.21 -2.12 -1.69", "N -0.21 -2.12 1.69", "N 2.35 -2.23 0.00"]}, "Bader_charges_and_volumes_in_HSE06": "Hf +2.47 e and 11.0 Å³; B +2.26 e and 1.7 Å³; the perfect host's N -2.39 e and 15.7 Å³; the perfect host's Si +3.19 e and 3.2 Å³", "elastic_dipole_eV": {"HSE06": [3.7, 11.6, 4.9, 0.0, 0.0, 5.5], "DD-r²SCAN": [4.2, 12.6, 5.4, 0.0, 0.0, 5.8], "r²SCAN": [3.9, 11.5, 5.3, 0.0, 0.0, 5.4]}, "relaxation_volume_Å3": {"HSE06": 4.2, "DD-r²SCAN": 4.4, "r²SCAN": 4.4}, "slopes_of_the_formation_energy": {"meV_per_%_of_biaxial_strain": {"(0 0 1)": {"HSE06": -133, "DD-r²SCAN": -146, "r²SCAN": -133}}, "meV_per_%_of_strain_under_uniaxial_stress": {"[1 0 0]": {"HSE06": 18, "DD-r²SCAN": 18, "r²SCAN": 16}, "[1 1 0]": {"HSE06": -134, "DD-r²SCAN": -143, "r²SCAN": -133}, "[0 1 0]": {"HSE06": 1, "DD-r²SCAN": -1, "r²SCAN": 1}}}}, {"charge": -1, "net_spin_μB": 0, "structure_in_HSE06": {"point_group_within_0.1_Å": "m", "in_words": "One Hf has 4 N at 1.96 to 2.06 Å, 1 N at 2.59 Å and 1 B at 2.83 Å, and lies 0.30 Å from a site of Si, which in the perfect crystal has 4 neighbours at a mean 1.73 Å. One B has 3 N at 1.52 to 1.58 Å and 1 N at 1.75 Å, and lies on a site of Si, which in the perfect crystal has 4 neighbours at a mean 1.73 Å. The host's other largest moves are N by 0.39 Å and N by 0.31 Å.", "nearest_atoms_Å": ["Hf 0.45 -1.34 0.00", "B -0.44 1.35 0.00", "N 0.86 0.57 0.00", "N -0.57 2.15 1.36", "N -0.57 2.15 -1.36", "N -1.69 0.12 0.00", "N -0.27 -2.09 -1.71", "N -0.27 -2.09 1.71", "N 2.30 -2.24 0.00"]}, "Bader_charges_and_volumes_in_HSE06": "Hf +2.46 e and 11.0 Å³; B +2.26 e and 1.8 Å³", "elastic_dipole_eV": {"HSE06": [2.6, 9.4, 11.2, 0.0, 0.0, 4.8], "DD-r²SCAN": [3.2, 10.3, 12.0, 0.0, 0.0, 5.1], "r²SCAN": [3.0, 9.7, 11.2, 0.0, 0.0, 4.8]}, "relaxation_volume_Å3": {"HSE06": 4.8, "DD-r²SCAN": 5.0, "r²SCAN": 5.0}, "relaxation_volume_with_the_Fermi_level_at_the_conduction_band_Å3": {"HSE06": 2.5, "DD-r²SCAN": 2.7, "r²SCAN": 2.7}, "slopes_of_the_formation_energy": {"meV_per_%_of_biaxial_strain": {"(0 0 1)": {"HSE06": -75, "DD-r²SCAN": -86, "r²SCAN": -83}}, "meV_per_%_of_strain_under_uniaxial_stress": {"[1 0 0]": {"HSE06": 27, "DD-r²SCAN": 26, "r²SCAN": 24}, "[1 1 0]": {"HSE06": -105, "DD-r²SCAN": -114, "r²SCAN": -107}, "[0 1 0]": {"HSE06": 13, "DD-r²SCAN": 13, "r²SCAN": 12}}}}], "levels": [{"transition": "(0/-1)", "above_the_valence_band_eV": {"HSE06": 0.9, "DD-r²SCAN": 1.47, "r²SCAN": 0.42}, "growth_of_its_distance_from_the_valence_band_meV_per_GPa": {"HSE06": 3, "DD-r²SCAN": 3, "r²SCAN": 4}, "growth_of_its_distance_from_the_conduction_band_meV_per_GPa": {"HSE06": 11, "DD-r²SCAN": 11, "r²SCAN": 11}}], "agreement_of_the_methods": "Each of the defect's volumes and slopes has 3 methods. Of the 11 that aren't close to zero, they agree on every sign, and their range is a median 8% of the largest size.", "series_in_HSE06": {"hydrostatic_pressure": {"volume_change_%": [-1.5, 0.0, 1.5], "pressure_GPa": [3.96, 0.0, -3.74], "band_gap_eV": [5.837, 5.784, 5.731], "charge_0": {"change_in_formation_energy_meV": [100, 0, -104], "mean_distance_from_Hf_to_its_4_nearest_N_Å": [2.003, 2.01, 2.016], "mean_distance_from_B_to_its_4_nearest_N_Å": [1.587, 1.597, 1.606]}, "charge_-1": {"change_in_formation_energy_meV": [113, 0, -117], "mean_distance_from_Hf_to_its_4_nearest_N_Å": [1.998, 2.005, 2.012], "mean_distance_from_B_to_its_3_nearest_N_Å": [1.554, 1.561, 1.567]}, "(0/-1)_above_the_valence_band_eV": [0.912, 0.899, 0.886]}, "biaxial_strain_on_(0 0 1)": {"strain_%": [-2.0, -1.0, 0.0, 1.0, 2.0], "stress_GPa": [-12.24, -6.02, 0.0, 5.8, 11.34], "volume_change_per_unit_strain": 1.59, "band_gap_eV": [5.433, 5.61, 5.784, 5.918, 5.763], "rise_of_the_valence_top_beyond_its_mean_slope_meV": [2, 1, 0, 1, 4], "charge_0": {"change_in_formation_energy_meV": [203, 117, 0, -148, -329], "mean_distance_from_Hf_to_its_4_nearest_N_Å": [1.997, 2.003, 2.01, 2.016, 2.024], "mean_distance_from_B_to_its_4_nearest_N_Å": [1.576, 1.586, 1.597, 1.608, 1.621]}, "charge_-1": {"change_in_formation_energy_meV": [90, 60, 0, -94, -380], "mean_distance_from_Hf_to_its_4_nearest_N_Å": [1.99, 1.997, 2.005, 2.015, 2.051], "mean_distance_from_B_to_its_3_nearest_N_Å": [1.559, 1.561, 1.561, 1.552, 1.489]}, "(0/-1)_above_the_valence_band_eV": [0.786, 0.841, 0.899, 0.953, 0.848]}, "uniaxial_stress_along_[1 0 0]_unless_another_is_named": {"strain_%": [-1.0, 0.0, 1.0], "stress_GPa": [-3.38, 0.0, 3.43], "volume_change_per_unit_strain": 0.46, "band_gap_eV": [5.732, 5.784, 5.831], "charge_0": {"direction": ["[1 0 0]", null, "[1 1 0]"], "change_in_formation_energy_meV": [-22, 0, -140], "mean_distance_from_Hf_to_its_4_nearest_N_Å": [2.01, 2.01, 2.015], "mean_distance_from_B_to_its_4_nearest_N_Å": [1.595, 1.597, 1.603]}, "charge_-1": {"direction": ["[1 0 0]", null, "[1 1 0]"], "change_in_formation_energy_meV": [-32, 0, -115], "mean_distance_from_Hf_to_its_4_nearest_N_Å": [2.005, 2.005, 2.012], "mean_distance_from_B_to_its_3_nearest_N_Å": [1.561, 1.561, 1.552]}, "(0/-1)_above_the_valence_band_eV": [0.89, 0.899, 0.924]}}, "run_times": ["HSE06 relaxation and search for lower states of the perfect supercell, in the DFT code (168 atoms): 25 s on one H200.", "HSE06 relaxation and search for lower states, in the DFT code, 3 runs (168 atoms): 27 to 31 s each on one H100.", "HSE06 relaxations and searches for lower states under strain of the perfect supercell, in the DFT code, 3 runs (168 atoms): 36 to 72 s each on one H200.", "HSE06 relaxations and searches for lower states under strain of the perfect supercell, in the DFT code (168 atoms): 38 s on one H100.", "HSE06 relaxations and searches for lower states under strain, in the DFT code, 2 runs (168 atoms): 152 to 155 s each on one H100.", "DD-r²SCAN relaxation and search for lower states of the perfect supercell, in the DFT code (168 atoms): 33 s on one H100.", "DD-r²SCAN relaxation and search for lower states, in the DFT code, 2 runs (168 atoms): 35 to 38 s each on one H100.", "r²SCAN relaxation and search for lower states of the perfect supercell, in the DFT code (168 atoms): 95 s on 8 vCPUs (AMD EPYC).", "r²SCAN relaxation and search for lower states, in the DFT code, 2 runs (168 atoms): 216 to 222 s each on 8 vCPUs (AMD EPYC 9755)."]}